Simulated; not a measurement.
{"formula": "Ca10Sn6F", "space_group": "I-42m", "property": "magnetic ground state among collinear orders", "method": {"name": "r²SCAN", "program": "dft", "known_error": "On metals with no moment on V to Ni or in an f shell in our tests, it told rightly whether a magnet has a net moment or is an antiferromagnet in 4 of 7, gave moments to 7 of 18 that have no magnetic order, and made weak magnets' moments several times too large. Its competing phases and elements may have used any of our builds. Put on one zero, their energies agreed within 0.13 meV per atom in nine of ten, but about one magnetic run in fifty ended in another state."}, "notes": ["The values leave out spin–orbit coupling."], "values": {"magnetic_order": "none", "kind_of_order_is_decided_in_this_method": true, "net_moment_μB_per_formula_unit": 0.0}, "structure": {"cell": {"a": 8.176, "c": 15.057}, "sites": [["Ca", "4d", 0, 0.5, 0.25], ["Ca", "8i", 0.1603, 0.1603, 0.0993], ["Ca", "8i", 0.1775, 0.1775, 0.3917], ["Sn", "4c", 0, 0.5, 0], ["Sn", "8i", 0.1253, 0.1253, 0.7446], ["F", "2a", 0, 0, 0]], "relaxed_in": "r²SCAN", "starting_structure": "a guess, made by putting other elements into another crystal's structure, and relaxing or resizing it with learned potentials"}, "ground_state": {"method": "r²SCAN", "program": "dft", "energy_above_hull_meV_per_atom": 5}, "notes_on_the_results": {"notes": ["Weak moments appear on a coarse mesh of k-points, but not on the finest."]}}